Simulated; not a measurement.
{"material": "P6₃/mmc YSF(10-10) on Ibam SiSe₂(010)", "family": "junctions of semiconductors and insulators", "design": {"substrate": "SiSe2", "film": "YSF", "fit": 1}, "method": "One abrupt interface between two stoichiometric slabs in vacuum, at 0 K, with the film strained to the substrate. Indices are on the axes of each space group's standard setting. Each crystal was relaxed beforehand in r²SCAN+rVV10 in VASP. The learned potential PET-MAD ranked its faces and endings, and with D3 chose the arrangement, and but for magnetic metals and some other magnets set the film's thinning and inner displacements and each slab's far face, which DFT holds as they are. r²SCAN+rVV10 in our DFT code (PAW, 480 eV, dipole correction) relaxed up to 6 Å on each side of the interface, and the same atoms of each slab alone, for up to three pairs of endings. The values are those of the pair with the highest work of separation less the cost of its two cuts, which is the potential's less what the bare slabs gain in DFT. Band edges are those of the unstrained bulk crystals in HSE06, plus any spin–orbit shift from r²SCAN in VASP, lined up by the atoms' potentials in each slab's middle, and followed to the interface along any field there.", "check_against_measurements": {"summary": "The valence offsets were compared with published measurements on 103 pairs, whatever face was measured, and the conduction offsets on 40, many of them derived from measured gaps. They were 0.91 and 0.93 eV off (root mean square). Half of the valence offsets were within 0.38 eV, but 19 missed by over 1 eV, and the worst by 3.9 eV. Sorted afterwards, those with a face that is said to be made neutral by a partly filled plane, or with a warning of a field, did no better than predicting no change, and those with a gap of over 6 eV were about 1.2 eV off. The work and the dipole are unchecked. About a fifth of the library was added after this comparison: most of its magnets, ordered alloys and semimetals, every crystal of over 24 atoms, and those with Pr, Nd or a noble gas.", "properties": {"valence offset": {"bar": "missed, with a mean error in a change of 0.92 eV, against a bar of 0.35 and 1.76 for predicting no change", "least_change_taken_as_resolved": "0.95 eV"}, "conduction offset": {"bar": "missed, with a mean error in a change of 0.70 eV, against a bar of 0.35 and 1.42 for predicting no change", "least_change_taken_as_resolved": "0.95 eV"}}}, "known_limit": "Our DFT code often warns that a k-mesh, which is shifted off Γ, lacks the crystal's symmetry. For 107 bulk crystals with that warning, the HSE06 gaps were within 0.1 eV of VASP's. Its effect on the slabs is untested.", "warnings": ["Nothing tests how far the two crystals would react in time, or whether this interface could be grown. Other faces, endings or oxygen contents can give very different values."], "caution": "Some of these results are doubtful; see the notes after them.", "substrate": {"formula": "SiSe2", "space_group": "Ibam", "lattice_lengths_A": [6.008, 9.642, 5.851], "face": "(010)", "cells_in_the_ending": 1, "outer_planes_before_relaxing": "Se₂, Si₂ at 1.2 Å, Se₂ at 2.4 Å", "on_the_relaxed_bare_face": "each element's outermost atom lies at a depth of 0.0 Å for Se and 1.2 Å for Si", "hse06_gap_eV": 2.66, "r2scan_rvv10_gap_without_spin_orbit_coupling_eV": 2.04, "spin_orbit_coupling_included": true, "bare_ionisation_energy_eV": 6.22, "bare_electron_affinity_eV": 3.56}, "film": {"formula": "YSF", "space_group": "P6_3/mmc", "lattice_lengths_A": [4.027, 4.027, 16.708], "face": "(10-10)", "cells_in_the_ending": 1, "outer_planes_before_relaxing": "F, YS₂ at 1.2 Å, Y₂F₂ at 2.3 Å", "on_the_relaxed_bare_face": "each element's outermost atom lies at a depth of 0.0 Å for F, 0.7 Å for S and 0.9 Å for Y", "note": "The lattice lengths are the unstrained crystal's, and the bare levels the strained film's.", "hse06_gap_eV": 3.53, "r2scan_rvv10_gap_without_spin_orbit_coupling_eV": 2.94, "spin_orbit_coupling_included": true, "bare_ionisation_energy_eV": 7.3, "bare_electron_affinity_eV": 3.77}, "fit": "2 cells of YSF(10-10) on 4 of SiSe₂(010), with [1-210] along [101], in 140.6 Å² and 240 atoms; the film is strained by +4.6% and −0.1% in the plane and −1.5% along its normal", "values": {"valence_offset_eV": -0.93, "conduction_offset_eV": -0.05, "work_of_separation_J_per_m2": 0.22, "shortest_distance_across_A": 2.81, "interface_dipole_eV": 0.15, "alignment": "between types I and II, as the two conduction edges are nearly level"}, "standard_errors": {}, "definitions": {"valence_offset_eV": "The film's valence edge less the substrate's.", "conduction_offset_eV": "The film's conduction edge less the substrate's.", "work_of_separation_J_per_m2": "The energy to part the interface into two relaxed slabs, with the film still strained.", "shortest_distance_across_A": "The shortest distance between an atom of the substrate and one of the film.", "interface_dipole_eV": "How far joining raises the film's levels against the substrate's, from where a common vacuum level puts them."}, "search": ["the learned potential PET-MAD, with D3's dispersion, relaxed 32 placings, and has a work of separation of 0.24 J/m² for this one", "SiSe₂ ends, before relaxing and in one cell of its face, in Se₂, Si₂ at 1.2 Å, Se₂ at 2.4 Å", "YSF ends, before relaxing and in one cell of its face, in F, YS₂ at 1.2 Å, Y₂F₂ at 2.3 Å"], "other_endings": [], "bonding": "shortest distance across 2.81 Å (F–Se, the film's atom first); contacts within 1.17 times their covalent radii and 0.7 Å of both atoms' shortest: Y–Se 2.8 per nm² at 3.16–3.26 Å", "structure": {"cell_A": [[5.851, 6.008, 0.0], [-11.702, 12.015, 0.0], [0.0, 0.0, 53.76]], "symbols": "Se Se Si Si Se Se Se Se Si Si Se Se Se Se Si Si Se Se Se Se Si Si Se Se Se Se Si Si Se Se Se Se Si Si Se Se Se Se Si Si Se Se Se Se Si Si Se Se Se Se Si Si Se Se Se Se Si Si Se Se Se Se Si Si Se Se Se Se Si Si Se Se Se Se Si Si Se Se Se Se Si Si Se Se Se Se Si Si Se Se Se Se Si Si Se Se F Y S S Y Y F F Y S S F Y S S F Y Y F F Y S S F Y S S F Y Y F F Y S S F Y S S F Y Y F F Y S S F Y S S F Y Y F F Y S S F Y S S F Y Y F F Y S S F F Y S S Y Y F F Y S S F Y S S F Y Y F F Y S S F Y S S F Y Y F F Y S S F Y S S F Y Y F F Y S S F Y S S F Y Y F F Y S S F Y S S F Y Y F F Y S S F", "substrate_atoms": 96, "positions_from_the_learned_potential_A": [[-5.85, 10.27, 7.07], [-2.93, 7.78, 7.06], [-1.46, 9.02, 8.29], [-4.39, 9.02, 8.29], [-5.85, 7.75, 9.49], [-2.93, 10.29, 9.5], [-2.93, 7.29, 11.96], [-5.85, 10.73, 11.96], [-4.39, 6.01, 13.15], [-1.46, 6.01, 13.15], [-2.93, 10.73, 14.35], [-5.85, 7.29, 14.35], [-5.85, 10.29, 16.78], [-2.93, 7.73, 16.78], [-1.46, 9.01, 17.97], [-4.39, 9.01, 17.97], [-5.85, 7.73, 19.17], [-2.93, 10.29, 19.17], [-2.91, 7.15, 21.3], [-6.3, 11.18, 21.95], [-4.35, 5.86, 22.53], [-1.42, 5.98, 22.58], [-3.05, 10.39, 23.49], [-5.83, 6.84, 23.99], [-5.85, 16.28, 7.07], [-2.93, 13.79, 7.06], [-7.31, 9.02, 8.29], [-4.39, 15.03, 8.29], [-5.85, 13.75, 9.49], [-8.78, 10.29, 9.5], [-2.93, 13.3, 11.96], [-5.85, 16.74, 11.96], [-4.39, 12.02, 13.15], [-1.46, 12.02, 13.15], [-8.78, 10.73, 14.35], [-5.85, 13.3, 14.35], [-5.85, 16.3, 16.78], [-2.93, 13.74, 16.78], [-7.31, 9.01, 17.97], [-4.39, 15.02, 17.97], [-5.85, 13.74, 19.17], [-8.78, 10.29, 19.17], [-3.07, 13.46, 21.86], [-5.77, 16.41, 23.04], [-4.46, 12.05, 23.0], [-1.56, 11.87, 22.64], [-8.5, 10.45, 24.99], [-5.59, 13.09, 24.78], [-0.0, 4.27, 7.07], [-8.78, 13.79, 7.06], [-7.31, 15.03, 8.29], [1.46, 3.01, 8.29], [-0.0, 1.74, 9.49], [2.92, 4.28, 9.5], [-8.78, 13.3, 11.96], [-0.0, 4.73, 11.96], [-10.24, 12.02, 13.15], [-7.31, 12.02, 13.15], [2.93, 4.73, 14.35], [-0.0, 1.28, 14.35], [-0.0, 4.29, 16.78], [-8.78, 13.74, 16.78], [-7.31, 15.02, 17.97], [1.46, 3.0, 17.97], [0.0, 1.72, 19.17], [2.93, 4.29, 19.17], [-9.11, 13.34, 23.13], [0.3, 4.67, 21.71], [-10.26, 11.76, 24.29], [-7.35, 12.03, 23.77], [2.41, 4.78, 24.93], [-0.17, 0.6, 25.68], [-0.0, 10.27, 7.07], [2.92, 7.78, 7.06], [-1.46, 3.01, 8.29], [1.46, 9.02, 8.29], [-0.0, 7.75, 9.49], [-2.93, 4.28, 9.5], [2.93, 7.29, 11.96], [0.0, 10.73, 11.96], [1.46, 6.01, 13.15], [4.39, 6.01, 13.15], [-2.93, 4.73, 14.35], [-0.0, 7.29, 14.35], [0.0, 10.29, 16.78], [2.93, 7.73, 16.78], [-1.46, 3.0, 17.97], [1.46, 9.01, 17.97], [0.0, 7.73, 19.17], [-2.93, 4.29, 19.17], [3.41, 6.98, 22.4], [-0.1, 10.8, 21.25], [1.48, 5.99, 23.13], [4.32, 5.68, 24.03], [-2.85, 4.49, 23.55], [-0.09, 7.49, 23.67], [-5.86, 16.5, 46.7], [-7.48, 15.13, 45.97], [2.6, 5.29, 46.22], [-5.45, 13.15, 45.99], [3.48, 7.35, 44.76], [-3.14, 13.85, 44.81], [0.18, 10.65, 44.78], [5.42, 5.81, 44.47], [-4.4, 6.09, 43.64], [-2.33, 4.13, 43.89], [-6.34, 8.18, 43.8], [-9.7, 12.31, 43.94], [-5.95, 16.79, 42.48], [3.88, 6.73, 42.19], [-3.99, 14.79, 42.47], [-0.29, 10.94, 42.46], [1.32, 6.34, 41.4], [-4.41, 12.23, 41.43], [-1.27, 8.96, 41.44], [-7.41, 15.3, 41.51], [-0.08, 10.77, 40.24], [1.83, 8.78, 40.27], [-1.98, 12.78, 40.27], [-5.92, 16.78, 40.25], [-7.39, 15.28, 39.09], [2.41, 5.27, 39.07], [-5.48, 13.28, 39.07], [-1.54, 9.28, 39.09], [2.85, 7.77, 37.95], [-3.0, 13.78, 37.95], [-0.07, 10.77, 37.97], [-5.93, 16.79, 37.94], [-4.46, 6.27, 36.81], [-2.56, 4.27, 36.84], [-6.36, 8.27, 36.84], [-10.3, 12.27, 36.82], [-5.93, 16.78, 35.66], [3.87, 6.77, 35.63], [-4.02, 14.78, 35.63], [-0.08, 10.78, 35.65], [1.39, 6.27, 34.51], [-4.46, 12.28, 34.52], [-1.53, 9.27, 34.53], [-7.4, 15.29, 34.5], [-0.08, 10.77, 33.37], [1.83, 8.78, 33.4], [-1.98, 12.78, 33.4], [-5.92, 16.78, 33.38], [-7.39, 15.28, 32.22], [2.41, 5.27, 32.19], [-5.48, 13.28, 32.2], [-1.54, 9.28, 32.21], [2.86, 7.76, 31.05], [-3.02, 13.79, 31.03], [-0.06, 10.73, 31.02], [-5.75, 16.98, 30.92], [-4.41, 6.32, 30.0], [-2.55, 4.28, 30.0], [-6.36, 8.26, 30.02], [-10.35, 12.18, 28.7], [-6.06, 16.66, 28.74], [3.87, 6.76, 28.73], [-4.05, 14.75, 28.66], [0.23, 11.17, 28.64], [1.33, 6.37, 27.58], [-4.38, 12.09, 27.58], [-1.4, 9.39, 27.85], [-7.32, 15.38, 27.53], [-0.03, 10.82, 26.52], [1.88, 8.78, 26.54], [-2.01, 12.75, 26.59], [-1.26, 9.42, 25.43], [-8.78, 13.5, 46.7], [-10.4, 12.13, 45.97], [-0.33, 2.29, 46.22], [-8.38, 10.15, 45.99], [0.56, 4.35, 44.76], [-6.07, 10.85, 44.81], [-2.74, 7.65, 44.78], [2.5, 2.81, 44.47], [-1.48, 9.09, 43.64], [0.6, 7.13, 43.89], [-3.41, 11.18, 43.8], [-6.77, 15.31, 43.94], [-8.88, 13.79, 42.48], [0.96, 3.73, 42.19], [-6.92, 11.78, 42.47], [-3.22, 7.94, 42.46], [-1.61, 3.33, 41.4], [-7.33, 9.23, 41.43], [-4.2, 5.96, 41.44], [-10.33, 12.3, 41.51], [-3.0, 7.77, 40.24], [-1.1, 5.77, 40.27], [-4.9, 9.77, 40.27], [-8.84, 13.77, 40.25], [-10.31, 12.28, 39.09], [-0.51, 2.26, 39.07], [-8.41, 10.28, 39.07], [-4.46, 6.27, 39.09], [-0.07, 4.77, 37.95], [-5.93, 10.78, 37.95], [-3.0, 7.77, 37.97], [-8.86, 13.79, 37.94], [-1.54, 9.27, 36.81], [0.37, 7.27, 36.84], [-3.44, 11.27, 36.84], [-7.38, 15.27, 36.82], [-8.85, 13.78, 35.66], [0.95, 3.76, 35.63], [-6.95, 11.78, 35.63], [-3.0, 7.77, 35.65], [-1.54, 3.27, 34.51], [-7.39, 9.27, 34.52], [-4.46, 6.27, 34.53], [-10.32, 12.29, 34.5], [-3.0, 7.77, 33.37], [-1.1, 5.77, 33.4], [-4.9, 9.77, 33.4], [-8.84, 13.77, 33.38], [-10.31, 12.28, 32.22], [-0.51, 2.26, 32.19], [-8.41, 10.28, 32.2], [-4.46, 6.27, 32.21], [-0.04, 4.75, 31.03], [-5.95, 10.8, 31.04], [-2.98, 7.78, 31.09], [-9.11, 13.48, 30.83], [-1.58, 9.22, 30.01], [0.37, 7.28, 29.98], [-3.43, 11.25, 30.0], [-7.39, 15.24, 30.02], [-8.76, 13.83, 28.5], [0.97, 3.77, 28.7], [-6.9, 11.75, 28.69], [-3.08, 7.65, 28.72], [-1.63, 3.4, 27.65], [-7.27, 9.14, 27.63], [-4.28, 6.3, 26.69], [-9.1, 13.39, 26.52], [-2.73, 7.93, 26.43], [-1.04, 5.75, 26.64], [-4.89, 9.68, 26.59], [-3.08, 7.52, 24.44]], "relaxed_positions_A": [[-5.85, 10.27, 7.07], [-2.93, 7.78, 7.06], [-1.46, 9.02, 8.29], [-4.39, 9.02, 8.29], [-5.85, 7.75, 9.49], [-2.93, 10.29, 9.5], [-2.93, 7.29, 11.96], [-5.85, 10.73, 11.96], [-4.39, 6.01, 13.15], [-1.46, 6.01, 13.15], [-2.93, 10.73, 14.35], [-5.85, 7.29, 14.35], [-5.85, 10.29, 16.78], [-2.93, 7.73, 16.78], [-1.46, 9.01, 17.97], [-4.39, 9.01, 17.97], [-5.85, 7.73, 19.17], [-2.93, 10.29, 19.17], [-2.91, 7.16, 21.28], [-6.27, 11.16, 21.96], [-4.36, 5.87, 22.5], [-1.43, 5.98, 22.56], [-3.03, 10.39, 23.51], [-5.82, 6.86, 23.98], [-5.85, 16.28, 7.07], [-2.93, 13.79, 7.06], [-7.31, 9.02, 8.29], [-4.39, 15.03, 8.29], [-5.85, 13.75, 9.49], [-8.78, 10.29, 9.5], [-2.93, 13.3, 11.96], [-5.85, 16.74, 11.96], [-4.39, 12.02, 13.15], [-1.46, 12.02, 13.15], [-8.78, 10.73, 14.35], [-5.85, 13.3, 14.35], [-5.85, 16.3, 16.78], [-2.93, 13.74, 16.78], [-7.31, 9.01, 17.97], [-4.39, 15.02, 17.97], [-5.85, 13.74, 19.17], [-8.78, 10.29, 19.17], [-3.06, 13.46, 21.85], [-5.77, 16.43, 23.04], [-4.44, 12.05, 23.0], [-1.55, 11.88, 22.64], [-8.49, 10.44, 24.99], [-5.57, 13.1, 24.77], [-0.0, 4.27, 7.07], [-8.78, 13.79, 7.06], [-7.31, 15.03, 8.29], [1.46, 3.01, 8.29], [-0.0, 1.74, 9.49], [2.92, 4.28, 9.5], [-8.78, 13.3, 11.96], [0.0, 4.73, 11.96], [-10.24, 12.02, 13.15], [-7.31, 12.02, 13.15], [2.93, 4.73, 14.35], [0.0, 1.28, 14.35], [0.0, 4.29, 16.78], [-8.78, 13.74, 16.78], [-7.31, 15.02, 17.97], [1.46, 3.0, 17.97], [0.0, 1.72, 19.17], [2.93, 4.29, 19.17], [-9.09, 13.32, 23.11], [0.29, 4.65, 21.72], [-10.25, 11.76, 24.29], [-7.34, 12.03, 23.77], [2.4, 4.79, 24.94], [-0.17, 0.61, 25.69], [-0.0, 10.27, 7.07], [2.92, 7.78, 7.06], [-1.46, 3.01, 8.29], [1.46, 9.02, 8.29], [-0.0, 7.75, 9.49], [-2.93, 4.28, 9.5], [2.93, 7.29, 11.96], [0.0, 10.73, 11.96], [1.46, 6.01, 13.15], [4.39, 6.01, 13.15], [-2.93, 4.73, 14.35], [0.0, 7.29, 14.35], [0.0, 10.29, 16.78], [2.93, 7.73, 16.78], [-1.46, 3.0, 17.97], [1.46, 9.01, 17.97], [0.0, 7.73, 19.17], [-2.93, 4.29, 19.17], [3.4, 6.96, 22.39], [-0.1, 10.78, 21.25], [1.47, 6.0, 23.14], [4.32, 5.69, 24.04], [-2.86, 4.49, 23.52], [-0.11, 7.49, 23.66], [-5.85, 16.51, 46.68], [-7.47, 15.14, 45.96], [2.6, 5.29, 46.2], [-5.45, 13.15, 45.98], [3.48, 7.36, 44.75], [-3.14, 13.85, 44.79], [0.19, 10.65, 44.76], [5.43, 5.82, 44.45], [-4.4, 6.09, 43.63], [-2.33, 4.13, 43.88], [-6.34, 8.18, 43.79], [-9.7, 12.31, 43.92], [-5.95, 16.79, 42.47], [3.89, 6.73, 42.18], [-3.99, 14.79, 42.45], [-0.29, 10.94, 42.44], [1.32, 6.34, 41.39], [-4.41, 12.23, 41.42], [-1.27, 8.97, 41.42], [-7.4, 15.3, 41.5], [-0.07, 10.78, 40.23], [1.83, 8.78, 40.26], [-1.97, 12.78, 40.26], [-5.91, 16.78, 40.24], [-7.39, 15.28, 39.08], [2.41, 5.27, 39.05], [-5.48, 13.29, 39.05], [-1.54, 9.28, 39.07], [2.85, 7.77, 37.94], [-3.0, 13.78, 37.94], [-0.07, 10.78, 37.95], [-5.93, 16.8, 37.92], [-4.46, 6.27, 36.79], [-2.56, 4.27, 36.82], [-6.36, 8.27, 36.82], [-10.3, 12.27, 36.8], [-5.92, 16.79, 35.64], [3.88, 6.77, 35.62], [-4.02, 14.79, 35.62], [-0.07, 10.78, 35.64], [1.39, 6.27, 34.5], [-4.46, 12.28, 34.5], [-1.53, 9.27, 34.52], [-7.39, 15.29, 34.49], [-0.07, 10.78, 33.36], [1.83, 8.78, 33.39], [-1.97, 12.78, 33.39], [-5.91, 16.78, 33.37], [-7.39, 15.28, 32.21], [2.41, 5.27, 32.18], [-5.48, 13.29, 32.18], [-1.54, 9.28, 32.2], [2.86, 7.77, 31.03], [-3.02, 13.79, 31.0], [-0.06, 10.73, 31.02], [-5.75, 16.98, 30.92], [-4.41, 6.32, 29.99], [-2.55, 4.29, 29.99], [-6.36, 8.26, 30.0], [-10.36, 12.2, 28.74], [-6.06, 16.67, 28.74], [3.86, 6.76, 28.73], [-4.05, 14.76, 28.66], [0.22, 11.15, 28.65], [1.33, 6.37, 27.57], [-4.38, 12.09, 27.56], [-1.42, 9.4, 27.85], [-7.33, 15.38, 27.55], [-0.03, 10.83, 26.52], [1.88, 8.78, 26.56], [-2.01, 12.75, 26.6], [-1.25, 9.42, 25.46], [-8.78, 13.5, 46.68], [-10.4, 12.13, 45.96], [-0.32, 2.29, 46.2], [-8.38, 10.15, 45.98], [0.56, 4.35, 44.75], [-6.06, 10.85, 44.79], [-2.74, 7.65, 44.76], [2.5, 2.81, 44.45], [-1.47, 9.09, 43.63], [0.6, 7.14, 43.88], [-3.41, 11.19, 43.79], [-6.77, 15.32, 43.92], [-8.87, 13.79, 42.47], [0.96, 3.73, 42.18], [-6.91, 11.79, 42.45], [-3.22, 7.94, 42.44], [-1.6, 3.34, 41.39], [-7.33, 9.23, 41.42], [-4.2, 5.96, 41.42], [-10.33, 12.3, 41.5], [-3.0, 7.77, 40.23], [-1.09, 5.78, 40.26], [-4.9, 9.77, 40.26], [-8.84, 13.78, 40.24], [-10.31, 12.28, 39.08], [-0.51, 2.26, 39.05], [-8.41, 10.28, 39.05], [-4.46, 6.28, 39.07], [-0.07, 4.77, 37.94], [-5.92, 10.78, 37.94], [-2.99, 7.77, 37.95], [-8.86, 13.79, 37.92], [-1.54, 9.28, 36.79], [0.37, 7.28, 36.82], [-3.44, 11.28, 36.82], [-7.37, 15.28, 36.8], [-8.85, 13.78, 35.64], [0.95, 3.77, 35.62], [-6.94, 11.78, 35.62], [-3.0, 7.78, 35.64], [-1.53, 3.27, 34.5], [-7.38, 9.28, 34.5], [-4.46, 6.27, 34.52], [-10.32, 12.29, 34.49], [-3.0, 7.77, 33.36], [-1.09, 5.78, 33.39], [-4.9, 9.77, 33.39], [-8.84, 13.78, 33.37], [-10.31, 12.28, 32.21], [-0.51, 2.26, 32.18], [-8.41, 10.28, 32.18], [-4.46, 6.28, 32.2], [-0.04, 4.75, 31.01], [-5.94, 10.8, 31.02], [-2.99, 7.8, 31.09], [-9.09, 13.49, 30.84], [-1.57, 9.23, 30.0], [0.37, 7.28, 29.97], [-3.43, 11.26, 29.99], [-7.39, 15.26, 30.02], [-8.76, 13.83, 28.51], [0.97, 3.77, 28.71], [-6.91, 11.76, 28.69], [-3.06, 7.65, 28.73], [-1.62, 3.39, 27.64], [-7.27, 9.15, 27.61], [-4.28, 6.31, 26.73], [-9.12, 13.39, 26.55], [-2.73, 7.94, 26.43], [-1.04, 5.75, 26.64], [-4.89, 9.68, 26.6], [-3.09, 7.53, 24.46]], "largest_force_eV_per_A": 0.051}, "notes_on_the_results": {"warnings": ["In the slab of YSF, the elements' potentials have shifted from the bulk's by amounts that differ by 0.32 eV, and their mean places its edges.", "The joined cell has rearranged, moving an atom of Se in SiSe₂ by 1.8 Å and an atom of F in YSF by 2.0 Å, and another search could end elsewhere.", "Alone, the slab of YSF has rearranged, moving an atom of F by 2.1 Å. Its bare levels are that slab's, and the work is measured against it."]}, "run_times": ["structure search with the learned potential PET-MAD and D3 (240 atoms): 793 s on 16 vCPUs (AMD EPYC).", "r²SCAN+rVV10 potentials and edges of a bulk crystal in our DFT code, 2 runs (6 to 12 atoms): 6 to 7 s each on 16 vCPUs (AMD EPYC).", "HSE06 band edges of a bulk crystal in our DFT code, 2 runs (6 to 12 atoms): 9 to 11 s each on 16 vCPUs (AMD EPYC).", "r²SCAN+rVV10 relaxation of a slab in our DFT code, 3 runs (96 to 240 atoms): 67 to 386 s each on 16 vCPUs (AMD EPYC).", "r²SCAN+rVV10 single point of a slab in our DFT code (240 atoms): 309 s on 60 vCPUs (AMD EPYC).", "r²SCAN+rVV10 single point of a slab in our DFT code, 2 runs (96 to 144 atoms): 72 to 157 s each on 16 vCPUs (AMD EPYC)."]}